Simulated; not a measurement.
{"series": "Thermal ALD from Ru(CH2CHCHCH2)(PhEt) and CH3OH", "what_changes": "the film or its face", "about": "These values are gathered from the members' own records, and the series may have further members that aren't given here. A pair of members is compared in the methods that have both. The methods disagree on it if two put it in opposite orders, each by more than any stated margin, and it's otherwise too close to tell if one is within that margin. Signs are counted likewise. A percentage is null where the mean size is within the margin. Agreement between methods doesn't show that they're right.", "quantities": [{"quantity": "the lowest temperature at which one dose of the precursor by itself leaves a C atom a nm² in broken ligands, in K", "methods_and_checks": ["Our own mean-field simulations of thermal ALD on one face of the film, every 25 °C from 50 to 650 °C, with rate constants from plane-wave DFT: rev-vdW-DF2's structures and vibrations, and each functional's single points. Doses are 10 Pa of the precursor for 2 s and 100 Pa of each co-reactant for 10 s. optB88-vdW is close kin to rev-vdW-DF2, and RPBE has no dispersion, which can give a molecule a false barrier to landing. The model has only the film's own surface and buries free carbon only where a quantity says so, so it can miss the decomposition that ends a real window. It assumes that by-products never return, so that an uphill cycle can run, that a dose of Si or B limits itself, and that just one layer of a compound film can react in a cycle, and mixes freely. It also assumes that H and a co-reactant's own species don't crowd the precursor's, though in DFT's layers they do. Many windows rest on that, so a note gives rev-vdW-DF2's value with shared crowding where it differs. Each cycle has its own list of steps, whose choice can change a carbon-bearing precursor's growth hundreds of times, and decide whether there is any. A full layer can jam, since a step's products need their whole size in it, which can give a false lack of growth. Growth can be very sensitive to those sizes: making one residue 7% smaller cut one cycle's a hundredfold, and giving fragments that differ only in H their own sizes, in place of one, moved some onsets by over 200 K, in several functionals alike. Growth counts as the film's where it's near its composition, the precursor doesn't go on depositing with its residues, and no one foreign solid stays favoured, with over one atom a nm² of its foreign elements on the face, through all the doses (in unlimited growth, the precursor's) of the last cycle, or of most of the last ones where they swing. One usually is after some dose, so a real film may be impure. Growth doesn't count as self-limited where a longer dose of the precursor, or of a co-reactant with Al or Zn, was found to raise the deposit steeply, to several layers. All four functionals put every checked deposition from a halide, a carbonyl or RuO4 too far uphill, by about half of its enthalpy's mean size, so a lack of growth, or etching, may be false even where they agree. This model missed our pass mark against published processes (70% of each outcome right, and temperatures within 50 K, better than guessing their median and 75% in order). So did an earlier version, whose cases guided its changes. It ran at its own doses, on flat faces, and is fitted to no case, but wasn't built blind to any. Growth counted, self-limited or not, at any temperature that the paper tried, unless one foreign solid stayed favoured. The figures are rev-vdW-DF2's. Its new cases are too few for a pass. Of 6 processes that grew the metal, it grew it in 3, but all of those are just old cases with one more dose. In 6 that grew an oxide or a nitride, it grew no metal, but nothing else either. For 7 precursors, its temperatures of decomposition were a mean 219 K from the published ones (42% of the absolute temperature; +162 K with its sign), or 120 K (23%; +40 K) if their carbon can become graphite, against 85 K for guessing their median. Many of the published ones are only upper bounds, and one is disputed. On the old cases, which are no test of the changes, it grew the metal in 19 of the 24 that did (RPBE in 4, and rev-vdW-DF2 in 2 if every adsorbate crowds every other), and wrongly in 3 of the 11 that didn't. It was off by 78 K (16%; +58 K) in 18 lowest reported temperatures of growth, against 47 K for guessing, and by 267 K (50%; +255 K) in 8 of decomposition, or 126 K (24%; +37 K) with graphite, against 86 K. Temperatures outside 50 to 650 °C count as those ends, and without graphite 9 of the 15 precursors didn't decompose below 650 °C. Most of the processes that grew the metal burn the ligands of Ru, Rh or Ir, and none confirms the model's growth from a chloride, or of a silicide or an aluminide. The model also missed our pass mark on published processes for Co, Cu, Ni, Pt, W and four nitrides, with no silicide or aluminide among them. They were listed beforehand, but the model was then changed after runs on closely related cycles, and a few weren't calculated. In rev-vdW-DF2 it grew the metal in 13 of 15 that did (7 if every adsorbate crowds every other, and 4 in RPBE), though two of those were only a Cu precursor's own decomposition. The count stayed at 13 until more of nitrogen's steps were added, which made it 14, but that came after these results had been seen, so the gain is no test. It grew the metal in just 2 of 12 more that had been set aside as poorer tests. It grew a conducting nitride in 2 of 10 that did, and only from 450 °C. Of 28 that gave an oxide, another nitride or nothing, it wrongly grew the conductor in 11 (4 with that crowding), and nothing in 14. With O₂ or O₃ as the only co-reactant, all 12 processes of Co, Cu, Ni and W really gave oxides, but it gave the metal in 7. It was off by a mean 122 K (23% of the absolute temperature; +89 K with its sign) in 11 lowest reported temperatures of growth, most of all on the nitrides, against 79 K for guessing their median. In 11 temperatures of decomposition, many only bounds and none on Cu or Ni, it was off by 264 K (51%; +264 K), or 135 K (26%; +84 K) with graphite, against 66 K. Those figures count as 650 °C the 2 that didn't grow below that, and the 7 that didn't decompose (1 with graphite)."], "members": [{"member": "Ru(0001)", "note": "Perhaps lower in rev-vdW-DF2, r²SCAN+rVV10, optB88-vdW and RPBE. As the precursor lands, a ligand already lets go of much of its hold on the metal, so its binding includes that, and its first barriers aren't those of the whole molecule. Whether a search finds such a form is partly chance, and can make similar precursors' binding differ by over 2 eV. The precursor's carbon has no sink in the model's main runs, so any that stays shuts the face, and limits the growth by assumption. A lack of deposition by the precursor alone, or a window's upper end, is therefore no sign that it's stable. In the other limit, if its carbon can also become graphite with no barrier, which may be too easy, the precursor alone first goes on depositing at 200 °C in rev-vdW-DF2. Only bare C atoms and chains become graphite, so any other fragments can jam the face, and delay that by over 100 K.", "rev-vdW-DF2": 323.0, "r²SCAN+rVV10": 323.0, "optB88-vdW": 323.0, "RPBE": 323.0}, {"member": "Ru(10-11)", "note": "Perhaps lower in rev-vdW-DF2, r²SCAN+rVV10, optB88-vdW and RPBE. As the precursor lands, a ligand already lets go of much of its hold on the metal, so its binding includes that, and its first barriers aren't those of the whole molecule. Whether a search finds such a form is partly chance, and can make similar precursors' binding differ by over 2 eV. The precursor's carbon has no sink in the model's main runs, so any that stays shuts the face, and limits the growth by assumption. A lack of deposition by the precursor alone, or a window's upper end, is therefore no sign that it's stable. In the other limit, if its carbon can also become graphite with no barrier, which may be too easy, the precursor alone first goes on depositing at 400 °C in rev-vdW-DF2. Only bare C atoms and chains become graphite, so any other fragments can jam the face, and delay that by over 100 K.", "rev-vdW-DF2": 323.0, "r²SCAN+rVV10": 323.0, "optB88-vdW": 323.0, "RPBE": 323.0}, {"member": "Ru(10-15)", "note": "Perhaps lower in rev-vdW-DF2, r²SCAN+rVV10, optB88-vdW and RPBE. In the model all sites are alike, and each fragment and top has the best place that was found, so on this face every site can act as the step's edge, and the terraces have no paths of their own. As the precursor lands, a ligand already lets go of much of its hold on the metal, so its binding includes that, and its first barriers aren't those of the whole molecule. Whether a search finds such a form is partly chance, and can make similar precursors' binding differ by over 2 eV. The precursor's carbon has no sink in the model's main runs, so any that stays shuts the face, and limits the growth by assumption. A lack of deposition by the precursor alone, or a window's upper end, is therefore no sign that it's stable. In the other limit, if its carbon can also become graphite with no barrier, which may be too easy, the precursor alone first goes on depositing at 625 °C in rev-vdW-DF2. Only bare C atoms and chains become graphite, so any other fragments can jam the face, and delay that by over 100 K.", "rev-vdW-DF2": 323.0, "r²SCAN+rVV10": 323.0, "optB88-vdW": 323.0, "RPBE": 323.0}], "agreement": {"margin": 25.0, "all methods but RPBE": {"on_each_member's_sign": {"agree": 3, "disagree": 0}, "on_each_pair's_order": {"agree": 0, "disagree": 0, "too_close_to_tell": 3}}, "all methods": {"on_each_member's_sign": {"agree": 3, "disagree": 0}, "on_each_pair's_order": {"agree": 0, "disagree": 0, "too_close_to_tell": 3}}, "r²SCAN+rVV10 against rev-vdW-DF2": {"on_each_member's_sign": {"agree": 3, "disagree": 0}, "on_each_pair's_order": {"agree": 0, "disagree": 0, "too_close_to_tell": 3}, "mean_difference": 0.0, "mean_absolute_difference_as_percent_of_the_mean_size": 0.0, "mean_absolute_difference_in_changes_between_members_as_percent_of_their_mean_size": null}, "optB88-vdW against rev-vdW-DF2": {"on_each_member's_sign": {"agree": 3, "disagree": 0}, "on_each_pair's_order": {"agree": 0, "disagree": 0, "too_close_to_tell": 3}, "mean_difference": 0.0, "mean_absolute_difference_as_percent_of_the_mean_size": 0.0, "mean_absolute_difference_in_changes_between_members_as_percent_of_their_mean_size": null}, "RPBE against rev-vdW-DF2": {"on_each_member's_sign": {"agree": 3, "disagree": 0}, "on_each_pair's_order": {"agree": 0, "disagree": 0, "too_close_to_tell": 3}, "mean_difference": 0.0, "mean_absolute_difference_as_percent_of_the_mean_size": 0.0, "mean_absolute_difference_in_changes_between_members_as_percent_of_their_mean_size": null}}}, {"quantity": "the lowest temperature at which the precursor by itself goes on depositing if its carbon can also become graphite with no barrier, in K", "methods_and_checks": ["Our own mean-field simulations of thermal ALD on one face of the film, every 25 °C from 50 to 650 °C, with rate constants from plane-wave DFT: rev-vdW-DF2's structures and vibrations, and each functional's single points. Doses are 10 Pa of the precursor for 2 s and 100 Pa of each co-reactant for 10 s. optB88-vdW is close kin to rev-vdW-DF2, and RPBE has no dispersion, which can give a molecule a false barrier to landing. The model has only the film's own surface and buries free carbon only where a quantity says so, so it can miss the decomposition that ends a real window. It assumes that by-products never return, so that an uphill cycle can run, that a dose of Si or B limits itself, and that just one layer of a compound film can react in a cycle, and mixes freely. It also assumes that H and a co-reactant's own species don't crowd the precursor's, though in DFT's layers they do. Many windows rest on that, so a note gives rev-vdW-DF2's value with shared crowding where it differs. Each cycle has its own list of steps, whose choice can change a carbon-bearing precursor's growth hundreds of times, and decide whether there is any. A full layer can jam, since a step's products need their whole size in it, which can give a false lack of growth. Growth can be very sensitive to those sizes: making one residue 7% smaller cut one cycle's a hundredfold, and giving fragments that differ only in H their own sizes, in place of one, moved some onsets by over 200 K, in several functionals alike. Growth counts as the film's where it's near its composition, the precursor doesn't go on depositing with its residues, and no one foreign solid stays favoured, with over one atom a nm² of its foreign elements on the face, through all the doses (in unlimited growth, the precursor's) of the last cycle, or of most of the last ones where they swing. One usually is after some dose, so a real film may be impure. Growth doesn't count as self-limited where a longer dose of the precursor, or of a co-reactant with Al or Zn, was found to raise the deposit steeply, to several layers. All four functionals put every checked deposition from a halide, a carbonyl or RuO4 too far uphill, by about half of its enthalpy's mean size, so a lack of growth, or etching, may be false even where they agree. This model missed our pass mark against published processes (70% of each outcome right, and temperatures within 50 K, better than guessing their median and 75% in order). So did an earlier version, whose cases guided its changes. It ran at its own doses, on flat faces, and is fitted to no case, but wasn't built blind to any. Growth counted, self-limited or not, at any temperature that the paper tried, unless one foreign solid stayed favoured. The figures are rev-vdW-DF2's. Its new cases are too few for a pass. Of 6 processes that grew the metal, it grew it in 3, but all of those are just old cases with one more dose. In 6 that grew an oxide or a nitride, it grew no metal, but nothing else either. For 7 precursors, its temperatures of decomposition were a mean 219 K from the published ones (42% of the absolute temperature; +162 K with its sign), or 120 K (23%; +40 K) if their carbon can become graphite, against 85 K for guessing their median. Many of the published ones are only upper bounds, and one is disputed. On the old cases, which are no test of the changes, it grew the metal in 19 of the 24 that did (RPBE in 4, and rev-vdW-DF2 in 2 if every adsorbate crowds every other), and wrongly in 3 of the 11 that didn't. It was off by 78 K (16%; +58 K) in 18 lowest reported temperatures of growth, against 47 K for guessing, and by 267 K (50%; +255 K) in 8 of decomposition, or 126 K (24%; +37 K) with graphite, against 86 K. Temperatures outside 50 to 650 °C count as those ends, and without graphite 9 of the 15 precursors didn't decompose below 650 °C. Most of the processes that grew the metal burn the ligands of Ru, Rh or Ir, and none confirms the model's growth from a chloride, or of a silicide or an aluminide. The model also missed our pass mark on published processes for Co, Cu, Ni, Pt, W and four nitrides, with no silicide or aluminide among them. They were listed beforehand, but the model was then changed after runs on closely related cycles, and a few weren't calculated. In rev-vdW-DF2 it grew the metal in 13 of 15 that did (7 if every adsorbate crowds every other, and 4 in RPBE), though two of those were only a Cu precursor's own decomposition. The count stayed at 13 until more of nitrogen's steps were added, which made it 14, but that came after these results had been seen, so the gain is no test. It grew the metal in just 2 of 12 more that had been set aside as poorer tests. It grew a conducting nitride in 2 of 10 that did, and only from 450 °C. Of 28 that gave an oxide, another nitride or nothing, it wrongly grew the conductor in 11 (4 with that crowding), and nothing in 14. With O₂ or O₃ as the only co-reactant, all 12 processes of Co, Cu, Ni and W really gave oxides, but it gave the metal in 7. It was off by a mean 122 K (23% of the absolute temperature; +89 K with its sign) in 11 lowest reported temperatures of growth, most of all on the nitrides, against 79 K for guessing their median. In 11 temperatures of decomposition, many only bounds and none on Cu or Ni, it was off by 264 K (51%; +264 K), or 135 K (26%; +84 K) with graphite, against 66 K. Those figures count as 650 °C the 2 that didn't grow below that, and the 7 that didn't decompose (1 with graphite)."], "members": [{"member": "Ru(0001)", "note": "As the precursor lands, a ligand already lets go of much of its hold on the metal, so its binding includes that, and its first barriers aren't those of the whole molecule. Whether a search finds such a form is partly chance, and can make similar precursors' binding differ by over 2 eV. The precursor's carbon has no sink in the model's main runs, so any that stays shuts the face, and limits the growth by assumption. A lack of deposition by the precursor alone, or a window's upper end, is therefore no sign that it's stable. In the other limit, if its carbon can also become graphite with no barrier, which may be too easy, the precursor alone first goes on depositing at 200 °C in rev-vdW-DF2. Only bare C atoms and chains become graphite, so any other fragments can jam the face, and delay that by over 100 K.", "rev-vdW-DF2": 473.0, "r²SCAN+rVV10": 498.0, "optB88-vdW": 523.0, "RPBE": 448.0}, {"member": "Ru(10-11)", "note": "With shared crowding, 623 K. As the precursor lands, a ligand already lets go of much of its hold on the metal, so its binding includes that, and its first barriers aren't those of the whole molecule. Whether a search finds such a form is partly chance, and can make similar precursors' binding differ by over 2 eV. The precursor's carbon has no sink in the model's main runs, so any that stays shuts the face, and limits the growth by assumption. A lack of deposition by the precursor alone, or a window's upper end, is therefore no sign that it's stable. In the other limit, if its carbon can also become graphite with no barrier, which may be too easy, the precursor alone first goes on depositing at 400 °C in rev-vdW-DF2. Only bare C atoms and chains become graphite, so any other fragments can jam the face, and delay that by over 100 K.", "rev-vdW-DF2": 673.0, "r²SCAN+rVV10": 723.0, "optB88-vdW": 598.0, "RPBE": 498.0}, {"member": "Ru(10-15)", "note": "No temperature can be given in r²SCAN+rVV10. With shared crowding, 423 K. In the model all sites are alike, and each fragment and top has the best place that was found, so on this face every site can act as the step's edge, and the terraces have no paths of their own. As the precursor lands, a ligand already lets go of much of its hold on the metal, so its binding includes that, and its first barriers aren't those of the whole molecule. Whether a search finds such a form is partly chance, and can make similar precursors' binding differ by over 2 eV. The precursor's carbon has no sink in the model's main runs, so any that stays shuts the face, and limits the growth by assumption. A lack of deposition by the precursor alone, or a window's upper end, is therefore no sign that it's stable. In the other limit, if its carbon can also become graphite with no barrier, which may be too easy, the precursor alone first goes on depositing at 625 °C in rev-vdW-DF2. Only bare C atoms and chains become graphite, so any other fragments can jam the face, and delay that by over 100 K.", "rev-vdW-DF2": 898.0, "optB88-vdW": 473.0, "RPBE": 473.0}], "agreement": {"margin": 25.0, "all methods but RPBE": {"on_each_member's_sign": {"agree": 3, "disagree": 0}, "on_each_pair's_order": {"agree": 1, "disagree": 2}}, "all methods": {"on_each_member's_sign": {"agree": 3, "disagree": 0}, "on_each_pair's_order": {"agree": 1, "disagree": 2}}, "optB88-vdW against rev-vdW-DF2": {"on_each_member's_sign": {"agree": 3, "disagree": 0}, "on_each_pair's_order": {"agree": 1, "disagree": 2}, "mean_difference": -150.0, "mean_absolute_difference_as_percent_of_the_mean_size": 26.9, "mean_absolute_difference_in_changes_between_members_as_percent_of_their_mean_size": 111.8}, "r²SCAN+rVV10 against rev-vdW-DF2": {"on_each_member's_sign": {"agree": 2, "disagree": 0}, "on_each_pair's_order": {"agree": 1, "disagree": 0}, "mean_difference": 37.5, "mean_absolute_difference_as_percent_of_the_mean_size": 6.5, "mean_absolute_difference_in_changes_between_members_as_percent_of_their_mean_size": 12.5}, "RPBE against rev-vdW-DF2": {"on_each_member's_sign": {"agree": 3, "disagree": 0}, "on_each_pair's_order": {"agree": 1, "disagree": 0, "too_close_to_tell": 2}, "mean_difference": -208.0, "mean_absolute_difference_as_percent_of_the_mean_size": 30.6, "mean_absolute_difference_in_changes_between_members_as_percent_of_their_mean_size": 94.1}}}, {"quantity": "the width of the film's window of self-limited growth up to 400 °C, in K (25 for each temperature in it)", "methods_and_checks": ["Our own mean-field simulations of thermal ALD on one face of the film, every 25 °C from 50 to 650 °C, with rate constants from plane-wave DFT: rev-vdW-DF2's structures and vibrations, and each functional's single points. Doses are 10 Pa of the precursor for 2 s and 100 Pa of each co-reactant for 10 s. optB88-vdW is close kin to rev-vdW-DF2, and RPBE has no dispersion, which can give a molecule a false barrier to landing. The model has only the film's own surface and buries free carbon only where a quantity says so, so it can miss the decomposition that ends a real window. It assumes that by-products never return, so that an uphill cycle can run, that a dose of Si or B limits itself, and that just one layer of a compound film can react in a cycle, and mixes freely. It also assumes that H and a co-reactant's own species don't crowd the precursor's, though in DFT's layers they do. Many windows rest on that, so a note gives rev-vdW-DF2's value with shared crowding where it differs. Each cycle has its own list of steps, whose choice can change a carbon-bearing precursor's growth hundreds of times, and decide whether there is any. A full layer can jam, since a step's products need their whole size in it, which can give a false lack of growth. Growth can be very sensitive to those sizes: making one residue 7% smaller cut one cycle's a hundredfold, and giving fragments that differ only in H their own sizes, in place of one, moved some onsets by over 200 K, in several functionals alike. Growth counts as the film's where it's near its composition, the precursor doesn't go on depositing with its residues, and no one foreign solid stays favoured, with over one atom a nm² of its foreign elements on the face, through all the doses (in unlimited growth, the precursor's) of the last cycle, or of most of the last ones where they swing. One usually is after some dose, so a real film may be impure. Growth doesn't count as self-limited where a longer dose of the precursor, or of a co-reactant with Al or Zn, was found to raise the deposit steeply, to several layers. All four functionals put every checked deposition from a halide, a carbonyl or RuO4 too far uphill, by about half of its enthalpy's mean size, so a lack of growth, or etching, may be false even where they agree. This model missed our pass mark against published processes (70% of each outcome right, and temperatures within 50 K, better than guessing their median and 75% in order). So did an earlier version, whose cases guided its changes. It ran at its own doses, on flat faces, and is fitted to no case, but wasn't built blind to any. Growth counted, self-limited or not, at any temperature that the paper tried, unless one foreign solid stayed favoured. The figures are rev-vdW-DF2's. Its new cases are too few for a pass. Of 6 processes that grew the metal, it grew it in 3, but all of those are just old cases with one more dose. In 6 that grew an oxide or a nitride, it grew no metal, but nothing else either. For 7 precursors, its temperatures of decomposition were a mean 219 K from the published ones (42% of the absolute temperature; +162 K with its sign), or 120 K (23%; +40 K) if their carbon can become graphite, against 85 K for guessing their median. Many of the published ones are only upper bounds, and one is disputed. On the old cases, which are no test of the changes, it grew the metal in 19 of the 24 that did (RPBE in 4, and rev-vdW-DF2 in 2 if every adsorbate crowds every other), and wrongly in 3 of the 11 that didn't. It was off by 78 K (16%; +58 K) in 18 lowest reported temperatures of growth, against 47 K for guessing, and by 267 K (50%; +255 K) in 8 of decomposition, or 126 K (24%; +37 K) with graphite, against 86 K. Temperatures outside 50 to 650 °C count as those ends, and without graphite 9 of the 15 precursors didn't decompose below 650 °C. Most of the processes that grew the metal burn the ligands of Ru, Rh or Ir, and none confirms the model's growth from a chloride, or of a silicide or an aluminide. The model also missed our pass mark on published processes for Co, Cu, Ni, Pt, W and four nitrides, with no silicide or aluminide among them. They were listed beforehand, but the model was then changed after runs on closely related cycles, and a few weren't calculated. In rev-vdW-DF2 it grew the metal in 13 of 15 that did (7 if every adsorbate crowds every other, and 4 in RPBE), though two of those were only a Cu precursor's own decomposition. The count stayed at 13 until more of nitrogen's steps were added, which made it 14, but that came after these results had been seen, so the gain is no test. It grew the metal in just 2 of 12 more that had been set aside as poorer tests. It grew a conducting nitride in 2 of 10 that did, and only from 450 °C. Of 28 that gave an oxide, another nitride or nothing, it wrongly grew the conductor in 11 (4 with that crowding), and nothing in 14. With O₂ or O₃ as the only co-reactant, all 12 processes of Co, Cu, Ni and W really gave oxides, but it gave the metal in 7. It was off by a mean 122 K (23% of the absolute temperature; +89 K with its sign) in 11 lowest reported temperatures of growth, most of all on the nitrides, against 79 K for guessing their median. In 11 temperatures of decomposition, many only bounds and none on Cu or Ni, it was off by 264 K (51%; +264 K), or 135 K (26%; +84 K) with graphite, against 66 K. Those figures count as 650 °C the 2 that didn't grow below that, and the 7 that didn't decompose (1 with graphite)."], "members": [{"member": "Ru(0001)", "note": "As the precursor lands, a ligand already lets go of much of its hold on the metal, so its binding includes that, and its first barriers aren't those of the whole molecule. Whether a search finds such a form is partly chance, and can make similar precursors' binding differ by over 2 eV. The precursor's carbon has no sink in the model's main runs, so any that stays shuts the face, and limits the growth by assumption. A lack of deposition by the precursor alone, or a window's upper end, is therefore no sign that it's stable. In the other limit, if its carbon can also become graphite with no barrier, which may be too easy, the precursor alone first goes on depositing at 200 °C in rev-vdW-DF2. Only bare C atoms and chains become graphite, so any other fragments can jam the face, and delay that by over 100 K.", "rev-vdW-DF2": 0.0, "r²SCAN+rVV10": 0.0, "optB88-vdW": 0.0, "RPBE": 0.0}, {"member": "Ru(10-11)", "note": "As the precursor lands, a ligand already lets go of much of its hold on the metal, so its binding includes that, and its first barriers aren't those of the whole molecule. Whether a search finds such a form is partly chance, and can make similar precursors' binding differ by over 2 eV. The precursor's carbon has no sink in the model's main runs, so any that stays shuts the face, and limits the growth by assumption. A lack of deposition by the precursor alone, or a window's upper end, is therefore no sign that it's stable. In the other limit, if its carbon can also become graphite with no barrier, which may be too easy, the precursor alone first goes on depositing at 400 °C in rev-vdW-DF2. Only bare C atoms and chains become graphite, so any other fragments can jam the face, and delay that by over 100 K. ", "rev-vdW-DF2": 0.0, "r²SCAN+rVV10": 0.0, "optB88-vdW": 0.0, "RPBE": 0.0}, {"member": "Ru(10-15)", "note": "In the model all sites are alike, and each fragment and top has the best place that was found, so on this face every site can act as the step's edge, and the terraces have no paths of their own. As the precursor lands, a ligand already lets go of much of its hold on the metal, so its binding includes that, and its first barriers aren't those of the whole molecule. Whether a search finds such a form is partly chance, and can make similar precursors' binding differ by over 2 eV. The precursor's carbon has no sink in the model's main runs, so any that stays shuts the face, and limits the growth by assumption. A lack of deposition by the precursor alone, or a window's upper end, is therefore no sign that it's stable. In the other limit, if its carbon can also become graphite with no barrier, which may be too easy, the precursor alone first goes on depositing at 625 °C in rev-vdW-DF2. Only bare C atoms and chains become graphite, so any other fragments can jam the face, and delay that by over 100 K.", "rev-vdW-DF2": 0.0, "r²SCAN+rVV10": 0.0, "optB88-vdW": 0.0, "RPBE": 0.0}], "agreement": {"margin": 25.0, "all methods but RPBE": {"on_each_member's_sign": {"agree": 0, "disagree": 0, "too_close_to_tell": 3}, "on_each_pair's_order": {"agree": 0, "disagree": 0, "too_close_to_tell": 3}}, "all methods": {"on_each_member's_sign": {"agree": 0, "disagree": 0, "too_close_to_tell": 3}, "on_each_pair's_order": {"agree": 0, "disagree": 0, "too_close_to_tell": 3}}, "r²SCAN+rVV10 against rev-vdW-DF2": {"on_each_member's_sign": {"agree": 0, "disagree": 0, "too_close_to_tell": 3}, "on_each_pair's_order": {"agree": 0, "disagree": 0, "too_close_to_tell": 3}, "mean_difference": 0.0, "mean_absolute_difference_as_percent_of_the_mean_size": null, "mean_absolute_difference_in_changes_between_members_as_percent_of_their_mean_size": null}, "optB88-vdW against rev-vdW-DF2": {"on_each_member's_sign": {"agree": 0, "disagree": 0, "too_close_to_tell": 3}, "on_each_pair's_order": {"agree": 0, "disagree": 0, "too_close_to_tell": 3}, "mean_difference": 0.0, "mean_absolute_difference_as_percent_of_the_mean_size": null, "mean_absolute_difference_in_changes_between_members_as_percent_of_their_mean_size": null}, "RPBE against rev-vdW-DF2": {"on_each_member's_sign": {"agree": 0, "disagree": 0, "too_close_to_tell": 3}, "on_each_pair's_order": {"agree": 0, "disagree": 0, "too_close_to_tell": 3}, "mean_difference": 0.0, "mean_absolute_difference_as_percent_of_the_mean_size": null, "mean_absolute_difference_in_changes_between_members_as_percent_of_their_mean_size": null}}}]}